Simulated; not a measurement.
{"series": "Domain walls in ZnSe, on its own relaxed lattice", "what_changes": "the wall", "about": "These values are gathered from the members' own records, and the series may have further members that aren't given here. A pair of members is compared in the methods that have both. The methods disagree on it if two put it in opposite orders, each by more than any stated margin, and it's otherwise too close to tell if one is within that margin. Signs are counted likewise. A percentage is null where the mean size is within the margin. Agreement between methods doesn't show that they're right.", "quantities": [{"quantity": "the wall's energy, in mJ/m²", "methods_and_checks": ["Plane-wave PAW DFT at 0 K in the DFT code. r²SCAN+rVV10, r²SCAN and PBEsol each have their own structures, and the LDA and HSE06 are single points on the first's, scaled to their own lattices. No directly measured wall energy was found to check these against."], "members": [{"member": "180° wall on (10-10), the zigzag inversion boundary IDB*", "r²SCAN+rVV10": 149.4, "r²SCAN": 134.5, "PBEsol": 134.2, "LDA": 154.1, "HSE06": 123.1}, {"member": "180° wall on (11-20), the armchair inversion boundary", "r²SCAN+rVV10": 177.2, "r²SCAN": 159.3, "PBEsol": 159.0, "LDA": 182.1, "HSE06": 145.4}, {"member": "180° wall on (21-30), an IDB* with a kink every 2½ cells, whose step moves those kinks", "r²SCAN+rVV10": 172.6, "r²SCAN": 155.2, "PBEsol": 154.9, "LDA": 177.5, "HSE06": 141.8}, {"member": "180° wall on (31-40), an IDB* with a kink every 3½ cells, whose step moves those kinks", "r²SCAN+rVV10": 168.2, "r²SCAN": 151.3, "PBEsol": 151.1, "LDA": 173.2, "HSE06": 138.3}], "agreement": {"margin": 2.0, "all methods": {"on_each_member's_sign": {"agree": 4, "disagree": 0}, "on_each_pair's_order": {"agree": 6, "disagree": 0}}, "r²SCAN against r²SCAN+rVV10": {"on_each_member's_sign": {"agree": 4, "disagree": 0}, "on_each_pair's_order": {"agree": 6, "disagree": 0}, "mean_difference": -16.8, "mean_absolute_difference_as_percent_of_the_mean_size": 10.1, "mean_absolute_difference_in_changes_between_members_as_percent_of_their_mean_size": 10.8}, "PBEsol against r²SCAN+rVV10": {"on_each_member's_sign": {"agree": 4, "disagree": 0}, "on_each_pair's_order": {"agree": 6, "disagree": 0}, "mean_difference": -17.0, "mean_absolute_difference_as_percent_of_the_mean_size": 10.2, "mean_absolute_difference_in_changes_between_members_as_percent_of_their_mean_size": 10.9}, "LDA against r²SCAN+rVV10": {"on_each_member's_sign": {"agree": 4, "disagree": 0}, "on_each_pair's_order": {"agree": 6, "disagree": 0}, "mean_difference": 4.88, "mean_absolute_difference_as_percent_of_the_mean_size": 2.9, "mean_absolute_difference_in_changes_between_members_as_percent_of_their_mean_size": 1.0}, "HSE06 against r²SCAN+rVV10": {"on_each_member's_sign": {"agree": 4, "disagree": 0}, "on_each_pair's_order": {"agree": 6, "disagree": 0}, "mean_difference": -29.7, "mean_absolute_difference_as_percent_of_the_mean_size": 17.8, "mean_absolute_difference_in_changes_between_members_as_percent_of_their_mean_size": 19.8}}}, {"quantity": "the barrier to one step of the whole wall, in mJ/m²", "methods_and_checks": ["Plane-wave PAW DFT at 0 K in the DFT code. r²SCAN+rVV10, r²SCAN and PBEsol each have their own structures, and the LDA and HSE06 are single points on the first's, scaled to their own lattices. These barriers are for a periodic cell, and none has been checked against a measurement. In AlN eight defects' effects on one changed by 100% of their mean size, on average, in a cell of twice the area."], "members": [{"member": "180° wall on (10-10), the zigzag inversion boundary IDB*", "r²SCAN+rVV10": 237.4, "r²SCAN": 231.4, "PBEsol": 241.2, "LDA": 260.7, "HSE06": 223.6}, {"member": "180° wall on (11-20), the armchair inversion boundary", "r²SCAN+rVV10": 125.2, "r²SCAN": 123.8, "PBEsol": 129.1, "LDA": 139.3, "HSE06": 120.3}, {"member": "180° wall on (21-30), an IDB* with a kink every 2½ cells, whose step moves those kinks", "r²SCAN+rVV10": 81.9, "r²SCAN": 80.7, "PBEsol": 84.4, "LDA": 90.9, "HSE06": 78.5}, {"member": "180° wall on (31-40), an IDB* with a kink every 3½ cells, whose step moves those kinks", "r²SCAN+rVV10": 59.9, "r²SCAN": 59.1, "PBEsol": 61.8, "LDA": 66.4, "HSE06": 57.4}], "agreement": {"margin": 2.0, "all methods": {"on_each_member's_sign": {"agree": 4, "disagree": 0}, "on_each_pair's_order": {"agree": 6, "disagree": 0}}, "r²SCAN against r²SCAN+rVV10": {"on_each_member's_sign": {"agree": 4, "disagree": 0}, "on_each_pair's_order": {"agree": 6, "disagree": 0}, "mean_difference": -2.35, "mean_absolute_difference_as_percent_of_the_mean_size": 1.9, "mean_absolute_difference_in_changes_between_members_as_percent_of_their_mean_size": 2.7}, "PBEsol against r²SCAN+rVV10": {"on_each_member's_sign": {"agree": 4, "disagree": 0}, "on_each_pair's_order": {"agree": 6, "disagree": 0}, "mean_difference": 3.02, "mean_absolute_difference_as_percent_of_the_mean_size": 2.4, "mean_absolute_difference_in_changes_between_members_as_percent_of_their_mean_size": 1.3}, "LDA against r²SCAN+rVV10": {"on_each_member's_sign": {"agree": 4, "disagree": 0}, "on_each_pair's_order": {"agree": 6, "disagree": 0}, "mean_difference": 13.2, "mean_absolute_difference_as_percent_of_the_mean_size": 10.5, "mean_absolute_difference_in_changes_between_members_as_percent_of_their_mean_size": 9.6}, "HSE06 against r²SCAN+rVV10": {"on_each_member's_sign": {"agree": 4, "disagree": 0}, "on_each_pair's_order": {"agree": 6, "disagree": 0}, "mean_difference": -6.15, "mean_absolute_difference_as_percent_of_the_mean_size": 4.9, "mean_absolute_difference_in_changes_between_members_as_percent_of_their_mean_size": 6.1}}}]}